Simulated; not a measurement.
{"formula": "Fr2LiPS4", "space_group": "Fddd", "property": "orbital make-up of the electronic states", "method": {"name": "r²SCAN+rVV10, with Löwdin's projections of the states", "program": "our DFT code", "known_error": "In our tests on 61 crystals, our DFT code and VASP agreed within 0.05 eV on a centre and 1 point on a share nine times in ten, but another choice of orbitals often changes a share by 10 to 60% of itself, and typically moves a centre by 0.1 eV, or by 0.3 for an early metal's d and 0.7 for a metal's p."}, "notes": ["Our DFT code projects the states on free atoms' orbitals, made orthogonal by Löwdin's method, and our own script averages over energy, so counts and shares are approximate.", "A shell's centre is the mean energy of the middle 80% of its filled states, over all its element's atoms, and its marks are the means around their 10% and 90% points. Its count includes its share of the bonds, so a formally empty shell has one too.", "Energies are from the valence-band top, and states are counted down to −17 eV. A shell may have gaps between its marks, so its centre is a mean and needn't be a level. Weight in a distant band can pull a mark far out, and the centre too.", "The shares of the highest filled and the lowest empty state are means over any states that are degenerate with them. Those within 0.3 eV can differ, since a flatter band nearby can outweigh that state.", "The values leave out spin–orbit coupling.", "The remaining notes are on the crystal's structure and ground state.", "Nearly all the compounds of Fr from which the hull is built are copies of like elements' compounds, so a missing competing phase is likelier than usual.", "The gap in r²SCAN+rVV10 is typically 20 to 30% too narrow, by our tests."], "caution": "Some of these results are doubtful; see the notes after them.", "values": {"filled_shells": {"P 3p": {"electrons_per_atom": 2.8, "centre_eV": null, "lower_mark_eV": null, "upper_mark_eV": -4.3}, "S 3p": {"electrons_per_atom": 4.9, "centre_eV": -1.73, "lower_mark_eV": -5.2, "upper_mark_eV": -0.3}}, "shares_within_0.3_eV_of_the_valence_band_top_percent": {"S 3p": 97, "the rest": 3}, "shares_within_0.3_eV_of_the_conduction_band_bottom_percent": {"S 3p": 41, "P 3p": 1, "the rest": 58}, "shares_of_the_highest_filled_state_percent": {"S 3p": 99, "the rest": 1}, "shares_of_the_lowest_empty_state_percent": {"S 3p": 43, "the rest": 57}}, "structure": {"origin_choice": 2, "cell": {"a": 5.835, "b": 13.559, "c": 24.576}, "sites": [["Fr", "16g", 0.125, 0.125, 0.3006], ["Li", "8a", 0.125, 0.125, 0.125], ["P", "8b", 0.125, 0.125, 0.625], ["S", "32h", 0.0821, 0.2888, 0.8271]], "relaxed_in": "r²SCAN+rVV10", "starting_structure": "a guess, made by putting other elements into another crystal's structure, with its cell estimated from like compounds, by learned potentials and a fit to DFT's volumes"}, "ground_state": {"method": "r²SCAN+rVV10", "program": "our DFT code", "energy_above_hull_meV_per_atom": 0, "magnetic_order": "none"}, "notes_on_the_results": {"notes": ["Part of P 3p lies far down, among the s bands, which pull its lower mark down to −12.3 eV, and can pull its centre too, which comes out at −7.28 eV, so neither is given as a value.", "The rest of the states lies in shells that aren't named, such as most elements' outer s, or in no orbital, as between the atoms. At the conduction-band bottom it is so large that the named shells are a poor description. Most metals' empty p shells aren't projected on, so their neighbours' counts and shares take in part of that weight."]}, "run_times": {"this_property": ["Our DFT code, r²SCAN+rVV10 single point with density of states (16 atoms, 5×5×5 k-mesh, 11×11×11 k-mesh for the density of states): 92 s on 16 vCPUs (Intel Xeon)."]}}